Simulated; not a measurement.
{"material": "Pm-3m CsCl(110) on P3₁21 BeF₂(10-11)", "family": "junctions of semiconductors and insulators", "design": {"substrate": "BeF2", "film": "CsCl", "fit": 1}, "method": "One abrupt interface between two stoichiometric slabs in vacuum, at 0 K, with the film strained to the substrate. Indices are on the axes of each space group's standard setting. Each crystal was relaxed beforehand in r²SCAN+rVV10 in VASP. The learned potential PET-MAD ranked its faces and endings, and with D3 chose the arrangement, and but for magnetic metals and some other magnets set the film's thinning and inner displacements and each slab's far face, which DFT holds as they are. r²SCAN+rVV10 in our DFT code (PAW, 480 eV, dipole correction) relaxed up to 6 Å on each side of the interface, and the same atoms of each slab alone, for up to three pairs of endings. The values are those of the pair with the highest work of separation less the cost of its two cuts, which is the potential's less what the bare slabs gain in DFT. Band edges are those of the unstrained bulk crystals in HSE06, plus any spin–orbit shift from r²SCAN in VASP, lined up by the atoms' potentials in each slab's middle, and followed to the interface along any field there.", "check_against_measurements": {"summary": "The valence offsets were compared with published measurements on 103 pairs, whatever face was measured, and the conduction offsets on 40, many of them derived from measured gaps. They were 0.91 and 0.93 eV off (root mean square). Half of the valence offsets were within 0.38 eV, but 19 missed by over 1 eV, and the worst by 3.9 eV. Sorted afterwards, those with a face that is said to be made neutral by a partly filled plane, or with a warning of a field, did no better than predicting no change, and those with a gap of over 6 eV were about 1.2 eV off. The work and the dipole are unchecked. About a fifth of the library was added after this comparison: most of its magnets, ordered alloys and semimetals, every crystal of over 24 atoms, and those with Pr, Nd or a noble gas.", "properties": {"valence offset": {"bar": "missed, with a mean error in a change of 0.92 eV, against a bar of 0.35 and 1.76 for predicting no change", "least_change_taken_as_resolved": "0.95 eV"}, "conduction offset": {"bar": "missed, with a mean error in a change of 0.70 eV, against a bar of 0.35 and 1.42 for predicting no change", "least_change_taken_as_resolved": "0.95 eV"}}}, "warnings": ["Nothing tests how far the two crystals would react in time, or whether this interface could be grown. Other faces, endings or oxygen contents can give very different values."], "substrate": {"formula": "BeF2", "space_group": "P3_121", "lattice_lengths_A": [4.613, 4.613, 5.093], "face": "(10-11)", "cells_in_the_ending": 1, "outer_planes_before_relaxing": "F, BeF₂ at 1.0 Å, BeF at 1.3 Å, BeF at 1.6 Å", "on_the_relaxed_bare_face": "each element's outermost atom lies at a depth of 0.0 Å for F and 1.0 Å for Be", "hse06_gap_eV": 11.07, "r2scan_rvv10_gap_without_spin_orbit_coupling_eV": 9.47, "spin_orbit_coupling_included": false, "bare_ionisation_energy_eV": 12.87, "bare_electron_affinity_eV": 1.8}, "film": {"formula": "CsCl", "space_group": "Pm-3m", "lattice_lengths_A": [4.092, 4.092, 4.092], "face": "(110)", "cells_in_the_ending": 1, "outer_planes_before_relaxing": "CsCl, CsCl at 2.9 Å", "on_the_relaxed_bare_face": "each element's outermost atom lies at a depth of 0.0 Å for Cs and 0.0 Å for Cl", "note": "The lattice lengths are the unstrained crystal's, and the bare levels the strained film's.", "hse06_gap_eV": 6.59, "r2scan_rvv10_gap_without_spin_orbit_coupling_eV": 5.82, "spin_orbit_coupling_included": true, "bare_ionisation_energy_eV": 6.42, "bare_electron_affinity_eV": -0.17}, "fit": "4 cells of CsCl(110) on 3 of BeF₂(10-11), with [1-11] along [2-1-1-3], in 89.6 Å² and 218 atoms; the film is strained by −2.4% and −3.1% in the plane and +1.9% along its normal", "values": {"valence_offset_eV": 5.31, "conduction_offset_eV": 0.83, "work_of_separation_J_per_m2": 0.43, "shortest_distance_across_A": 2.01, "interface_dipole_eV": -1.15, "alignment": "staggered (type II), with the lower conduction edge in BeF₂ and the higher valence edge in CsCl"}, "standard_errors": {}, "definitions": {"valence_offset_eV": "The film's valence edge less the substrate's.", "conduction_offset_eV": "The film's conduction edge less the substrate's.", "work_of_separation_J_per_m2": "The energy to part the interface into two relaxed slabs, with the film still strained.", "shortest_distance_across_A": "The shortest distance between an atom of the substrate and one of the film.", "interface_dipole_eV": "How far joining raises the film's levels against the substrate's, from where a common vacuum level puts them."}, "search": ["the learned potential PET-MAD, with D3's dispersion, relaxed 32 placings, and has a work of separation of 0.61 J/m² for this one", "BeF₂ ends, before relaxing and in one cell of its face, in F, BeF₂ at 1.0 Å, BeF at 1.3 Å, BeF at 1.6 Å", "CsCl ends, before relaxing and in one cell of its face, in CsCl, CsCl at 2.9 Å"], "other_endings": [], "bonding": "shortest distance across 2.01 Å (Cl–Be, the film's atom first); contacts within 1.17 times their covalent radii and 0.7 Å of both atoms' shortest: Cl–Be 1.1 per nm² at 2.01 Å, Cs–F 7.8 per nm² at 2.98–3.43 Å", "structure": {"cell_A": [[2.306, 6.473, 0.0], [-11.532, 6.473, 0.0], [0.0, 0.0, 51.2]], "symbols": "F Be F F Be F F Be F F Be F F Be F F Be F F Be F F Be F F Be F F Be F F Be F F Be F F Be F F Be F F Be F F Be F F Be F F Be F F Be F F Be F F Be F F Be F F Be F F Be F F Be F F Be F F Be F F Be F F Be F F Be F F Be F F Be F F Be F F Be F F Be F F Be F F Be F F Be F F Be F F Be F F Be F F Be F F Be F F Be F F Be F F Be F F Be F F Be F F Be F F Be F F Be F F Be F F Be F F Be F Cs Cl Cs Cl Cs Cl Cs Cl Cs Cl Cs Cl Cs Cl Cs Cl Cs Cl Cs Cl Cs Cl Cs Cl Cs Cl Cs Cl Cs Cl Cs Cl Cs Cl Cs Cl Cs Cl Cs Cl Cs Cl Cs Cl Cs Cl Cs Cl Cs Cl Cs Cl Cs Cl Cs Cl", "substrate_atoms": 162, "positions_from_the_learned_potential_A": [[-5.71, 8.04, 6.51], [-8.1, 6.02, 7.83], [-7.48, 9.76, 7.27], [-7.18, 4.87, 7.56], [-6.56, 8.5, 7.56], [-9.52, 5.68, 8.0], [-3.02, 7.37, 8.06], [-8.1, 10.86, 8.08], [-5.82, 8.83, 8.93], [-8.2, 10.52, 9.59], [-5.85, 8.47, 10.41], [-7.61, 5.65, 10.44], [-4.96, 7.22, 10.69], [-6.74, 4.41, 10.83], [-7.26, 8.13, 10.93], [-5.35, 9.7, 11.21], [-3.54, 6.91, 11.21], [-8.14, 11.18, 12.04], [-3.53, 6.6, 12.72], [-8.17, 10.9, 13.56], [-5.31, 8.1, 13.61], [-7.3, 9.65, 13.86], [-4.42, 6.89, 13.95], [-7.3, 4.12, 14.04], [-9.93, 5.67, 14.29], [-5.86, 9.35, 14.34], [-3.53, 7.17, 15.18], [-5.84, 9.06, 15.86], [-3.56, 6.89, 16.7], [-7.62, 10.57, 16.76], [-7.3, 5.64, 17.0], [-6.72, 9.35, 17.09], [-4.99, 6.59, 17.18], [-3.01, 8.13, 17.43], [-8.17, 11.81, 17.48], [-5.84, 9.64, 18.32], [-8.14, 11.53, 19.01], [-5.87, 9.38, 19.83], [-3.19, 6.44, 19.79], [-5.02, 8.12, 20.11], [-6.77, 5.39, 20.18], [-7.31, 9.07, 20.32], [-5.3, 10.61, 20.58], [-3.63, 7.72, 20.57], [-7.85, 11.95, 21.44], [-3.56, 7.4, 22.05], [-7.92, 11.8, 23.0], [-5.22, 8.98, 23.18], [-7.1, 10.61, 23.5], [-4.19, 7.81, 23.45], [-7.09, 5.01, 23.57], [-5.1, 6.51, 23.76], [-5.66, 10.23, 23.96], [-3.17, 8.16, 24.43], [-10.32, 8.04, 6.51], [1.13, 6.02, 7.83], [-0.56, 3.28, 7.27], [-9.49, 11.34, 7.56], [0.36, 2.03, 7.56], [-0.3, 5.68, 8.0], [-7.64, 7.37, 8.06], [-1.18, 4.39, 8.08], [-10.44, 8.83, 8.93], [-1.28, 4.05, 9.59], [-10.46, 8.47, 10.41], [1.61, 5.65, 10.44], [-9.57, 7.22, 10.69], [-9.05, 10.88, 10.83], [-0.34, 1.66, 10.93], [-9.96, 9.7, 11.21], [-8.15, 6.91, 11.21], [-1.22, 4.71, 12.04], [-8.14, 6.6, 12.72], [-1.25, 4.42, 13.56], [-9.93, 8.1, 13.61], [-0.38, 3.17, 13.86], [-9.03, 6.89, 13.95], [-9.61, 10.6, 14.04], [-0.7, 5.67, 14.29], [-10.48, 9.35, 14.34], [-8.14, 7.17, 15.18], [-10.45, 9.06, 15.86], [-8.17, 6.89, 16.7], [-0.7, 4.1, 16.76], [1.93, 5.64, 17.0], [0.2, 2.88, 17.09], [-9.61, 6.59, 17.18], [-7.62, 8.13, 17.43], [-1.25, 5.34, 17.48], [1.08, 3.17, 18.32], [-1.22, 5.05, 19.01], [-10.45, 9.28, 19.81], [-7.68, 6.56, 19.77], [-9.59, 8.08, 20.13], [-8.86, 11.81, 20.31], [-0.33, 2.57, 20.36], [-9.87, 10.53, 20.79], [-8.12, 7.78, 20.6], [-1.31, 5.8, 21.35], [-8.06, 7.44, 22.09], [-1.16, 5.28, 22.8], [-9.81, 8.98, 22.89], [-0.18, 4.09, 22.71], [-8.85, 7.79, 23.4], [-9.43, 11.44, 23.23], [-9.86, 6.62, 23.67], [1.3, 3.88, 22.53], [-8.03, 8.13, 24.56], [-1.09, 8.04, 6.51], [-3.48, 6.02, 7.83], [-5.18, 3.28, 7.27], [-2.57, 4.87, 7.56], [-1.95, 8.5, 7.56], [-4.91, 5.68, 8.0], [-0.72, 0.9, 8.06], [-5.79, 4.39, 8.08], [-3.52, 2.36, 8.93], [-5.89, 4.05, 9.59], [-3.54, 2.0, 10.41], [-3.0, 5.65, 10.44], [-0.34, 7.22, 10.69], [-2.13, 4.41, 10.83], [-2.65, 8.13, 10.93], [-3.04, 3.23, 11.21], [1.07, 6.91, 11.21], [-5.84, 4.71, 12.04], [1.08, 6.6, 12.72], [-5.86, 4.42, 13.56], [-0.7, 8.1, 13.61], [-4.99, 3.17, 13.86], [0.2, 6.89, 13.95], [-2.69, 4.12, 14.04], [-5.31, 5.67, 14.29], [-3.56, 2.88, 14.34], [-1.22, 0.7, 15.18], [-3.53, 2.59, 15.86], [1.05, 6.89, 16.7], [-5.31, 4.1, 16.76], [-2.69, 5.64, 17.0], [-4.42, 2.88, 17.09], [-0.38, 6.59, 17.18], [-0.7, 1.66, 17.43], [-5.86, 5.34, 17.48], [-3.53, 3.17, 18.32], [-5.84, 5.05, 19.01], [-3.55, 2.73, 19.77], [1.71, 6.5, 20.1], [-2.57, 1.58, 20.05], [-2.17, 5.38, 20.16], [-2.65, 8.9, 20.26], [-3.05, 4.04, 20.72], [-1.19, 1.31, 20.72], [-5.96, 5.87, 21.42], [-1.22, 1.11, 22.24], [-5.79, 5.45, 22.88], [-3.32, 2.28, 22.56], [-4.9, 4.16, 22.76], [-2.32, 1.35, 23.36], [-2.53, 4.67, 23.19], [-0.66, 6.41, 23.67], [-3.49, 3.77, 22.44], [-1.91, 1.98, 24.61], [-8.76, 9.78, 44.69], [-0.7, 3.31, 44.67], [0.47, 1.7, 41.75], [1.62, 4.93, 41.77], [0.46, 6.54, 38.79], [-0.69, 3.31, 38.79], [0.46, 1.69, 35.84], [-3.0, 1.69, 35.84], [0.46, 6.54, 32.89], [-0.69, 3.31, 32.89], [0.45, 1.71, 29.88], [-0.7, 8.14, 30.03], [0.46, 6.62, 26.92], [-0.65, 3.4, 27.18], [0.46, 6.54, 44.69], [-3.0, 6.54, 44.67], [-1.84, 4.93, 41.75], [-3.0, 1.69, 41.77], [-4.15, 3.31, 38.79], [-3.0, 6.54, 38.79], [-1.85, 4.93, 35.84], [-5.31, 4.93, 35.84], [-4.15, 3.31, 32.89], [-3.0, 6.54, 32.89], [-1.89, 4.9, 29.87], [-5.4, 4.88, 29.93], [-4.04, 3.26, 26.39], [-3.07, 6.54, 27.19], [-4.15, 3.31, 44.69], [-5.31, 9.78, 44.67], [-4.14, 8.17, 41.75], [-5.3, 4.93, 41.77], [-6.46, 6.54, 38.79], [-5.31, 9.78, 38.79], [-4.15, 8.16, 35.84], [-7.61, 8.16, 35.84], [-6.46, 6.54, 32.89], [-5.31, 9.78, 32.89], [-4.12, 8.12, 29.89], [-7.55, 8.22, 29.88], [-6.46, 6.65, 26.58], [-5.47, 9.98, 25.97], [-6.46, 6.54, 44.69], [-9.92, 6.54, 44.67], [-8.76, 4.93, 41.75], [-7.61, 8.17, 41.77], [-8.77, 9.78, 38.79], [-9.92, 6.54, 38.79], [-8.77, 4.93, 35.84], [1.61, 4.93, 35.84], [-8.77, 9.78, 32.89], [-9.92, 6.54, 32.89], [-8.78, 4.98, 29.88], [1.63, 4.93, 30.06], [-8.89, 9.74, 26.84], [-9.92, 6.44, 27.13]], "relaxed_positions_A": [[-5.71, 8.04, 6.51], [-8.1, 6.02, 7.83], [-7.48, 9.76, 7.27], [-7.18, 4.87, 7.56], [-6.56, 8.5, 7.56], [-9.52, 5.68, 8.0], [-3.02, 7.37, 8.06], [-8.1, 10.86, 8.08], [-5.82, 8.83, 8.93], [-8.2, 10.52, 9.59], [-5.85, 8.47, 10.41], [-7.61, 5.65, 10.44], [-4.96, 7.22, 10.69], [-6.74, 4.41, 10.83], [-7.26, 8.13, 10.93], [-5.35, 9.7, 11.21], [-3.54, 6.91, 11.21], [-8.14, 11.18, 12.04], [-3.53, 6.6, 12.72], [-8.17, 10.9, 13.56], [-5.31, 8.1, 13.61], [-7.3, 9.65, 13.86], [-4.42, 6.89, 13.95], [-7.3, 4.12, 14.04], [-9.93, 5.67, 14.29], [-5.86, 9.35, 14.34], [-3.53, 7.17, 15.18], [-5.84, 9.06, 15.86], [-3.56, 6.89, 16.7], [-7.62, 10.57, 16.76], [-7.3, 5.64, 17.0], [-6.72, 9.35, 17.09], [-4.99, 6.59, 17.18], [-3.01, 8.13, 17.43], [-8.17, 11.81, 17.48], [-5.84, 9.64, 18.32], [-8.14, 11.53, 19.01], [-5.86, 9.37, 19.85], [-3.11, 6.5, 19.78], [-5.01, 8.12, 20.11], [-6.74, 5.38, 20.22], [-7.31, 9.07, 20.32], [-5.3, 10.62, 20.57], [-3.6, 7.75, 20.58], [-8.0, 11.95, 21.49], [-3.56, 7.4, 22.05], [-7.95, 11.76, 23.05], [-5.13, 9.08, 23.12], [-7.12, 10.55, 23.46], [-4.16, 7.88, 23.45], [-7.2, 5.13, 23.58], [-5.14, 6.63, 23.78], [-5.66, 10.26, 23.96], [-3.08, 8.24, 24.36], [-10.32, 8.04, 6.51], [1.13, 6.02, 7.83], [-0.56, 3.28, 7.27], [-9.49, 11.34, 7.56], [0.36, 2.03, 7.56], [-0.3, 5.68, 8.0], [-7.64, 7.37, 8.06], [-1.18, 4.39, 8.08], [-10.44, 8.83, 8.93], [-1.28, 4.05, 9.59], [-10.46, 8.47, 10.41], [1.61, 5.65, 10.44], [-9.57, 7.22, 10.69], [-9.05, 10.88, 10.83], [-0.34, 1.66, 10.93], [-9.96, 9.7, 11.21], [-8.15, 6.91, 11.21], [-1.22, 4.71, 12.04], [-8.14, 6.6, 12.72], [-1.25, 4.42, 13.56], [-9.93, 8.1, 13.61], [-0.38, 3.17, 13.86], [-9.03, 6.89, 13.95], [-9.61, 10.6, 14.04], [-0.7, 5.67, 14.29], [-10.48, 9.35, 14.34], [-8.14, 7.17, 15.18], [-10.45, 9.06, 15.86], [-8.17, 6.89, 16.7], [-0.7, 4.1, 16.76], [1.93, 5.64, 17.0], [0.2, 2.88, 17.09], [-9.61, 6.59, 17.18], [-7.62, 8.13, 17.43], [-1.25, 5.34, 17.48], [1.08, 3.17, 18.32], [-1.22, 5.05, 19.01], [-10.46, 9.32, 19.84], [-7.64, 6.57, 19.82], [-9.59, 8.09, 20.14], [-8.94, 11.78, 20.29], [-0.34, 2.56, 20.37], [-9.89, 10.55, 20.65], [-8.14, 7.79, 20.62], [-1.33, 5.71, 21.41], [-8.07, 7.45, 22.11], [-1.24, 5.27, 22.88], [-9.82, 8.93, 23.03], [-0.25, 4.06, 22.91], [-8.81, 7.73, 23.47], [-9.47, 11.43, 23.46], [-9.82, 6.57, 23.71], [1.2, 3.82, 23.06], [-7.95, 8.09, 24.58], [-1.09, 8.04, 6.51], [-3.48, 6.02, 7.83], [-5.18, 3.28, 7.27], [-2.57, 4.87, 7.56], [-1.95, 8.5, 7.56], [-4.91, 5.68, 8.0], [-0.72, 0.9, 8.06], [-5.79, 4.39, 8.08], [-3.52, 2.36, 8.93], [-5.89, 4.05, 9.59], [-3.54, 2.0, 10.41], [-3.0, 5.65, 10.44], [-0.34, 7.22, 10.69], [-2.13, 4.41, 10.83], [-2.65, 8.13, 10.93], [-3.04, 3.23, 11.21], [1.07, 6.91, 11.21], [-5.84, 4.71, 12.04], [1.08, 6.6, 12.72], [-5.86, 4.42, 13.56], [-0.7, 8.1, 13.61], [-4.99, 3.17, 13.86], [0.2, 6.89, 13.95], [-2.69, 4.12, 14.04], [-5.31, 5.67, 14.29], [-3.56, 2.88, 14.34], [-1.22, 0.7, 15.18], [-3.53, 2.59, 15.86], [1.05, 6.89, 16.7], [-5.31, 4.1, 16.76], [-2.69, 5.64, 17.0], [-4.42, 2.88, 17.09], [-0.38, 6.59, 17.18], [-0.7, 1.66, 17.43], [-5.86, 5.34, 17.48], [-3.53, 3.17, 18.32], [-5.84, 5.05, 19.01], [-3.54, 2.81, 19.82], [1.68, 6.53, 20.04], [-2.61, 1.6, 20.06], [-2.18, 5.35, 20.18], [-2.66, 8.97, 20.28], [-3.02, 4.08, 20.59], [-1.22, 1.31, 20.7], [-5.9, 5.78, 21.46], [-1.28, 1.07, 22.22], [-5.84, 5.52, 22.99], [-3.37, 2.29, 22.54], [-4.99, 4.19, 23.09], [-2.36, 1.33, 23.35], [-2.59, 4.68, 23.36], [-0.7, 6.42, 23.7], [-3.63, 3.66, 23.01], [-1.98, 2.07, 24.54], [-8.77, 9.78, 44.6], [-0.7, 3.31, 44.58], [0.46, 1.7, 41.66], [1.61, 4.93, 41.68], [0.45, 6.54, 38.7], [-0.7, 3.31, 38.7], [0.45, 1.69, 35.75], [-3.0, 1.69, 35.75], [0.45, 6.54, 32.8], [-0.7, 3.31, 32.8], [0.45, 1.72, 29.87], [-0.7, 8.17, 29.85], [0.48, 6.64, 26.91], [-0.6, 3.44, 27.03], [0.46, 6.54, 44.6], [-3.01, 6.54, 44.58], [-1.84, 4.93, 41.66], [-3.0, 1.69, 41.68], [-4.16, 3.31, 38.7], [-3.0, 6.54, 38.7], [-1.85, 4.93, 35.75], [-5.31, 4.93, 35.75], [-4.16, 3.31, 32.8], [-3.0, 6.54, 32.8], [-1.86, 4.91, 29.84], [-5.4, 4.85, 29.74], [-4.09, 3.22, 26.73], [-3.09, 6.52, 27.1], [-4.16, 3.31, 44.6], [-5.31, 9.78, 44.58], [-4.15, 8.17, 41.66], [-5.31, 4.93, 41.68], [-6.46, 6.54, 38.7], [-5.31, 9.78, 38.7], [-4.16, 8.16, 35.75], [-7.62, 8.16, 35.75], [-6.46, 6.54, 32.8], [-5.31, 9.78, 32.8], [-4.13, 8.08, 29.91], [-7.54, 8.21, 29.77], [-6.48, 6.63, 26.72], [-5.44, 9.95, 25.93], [-6.46, 6.54, 44.6], [-9.93, 6.54, 44.58], [-8.76, 4.93, 41.66], [-7.61, 8.17, 41.68], [-8.77, 9.78, 38.7], [-9.92, 6.54, 38.7], [-8.77, 4.93, 35.75], [1.61, 4.93, 35.75], [-8.77, 9.78, 32.8], [-9.92, 6.54, 32.8], [-8.79, 4.98, 29.9], [1.62, 4.94, 29.92], [-8.83, 9.74, 26.93], [-9.93, 6.46, 27.07]], "largest_force_eV_per_A": 0.054}, "run_times": ["structure search with the learned potential PET-MAD and D3 (218 atoms): 958 s on 16 vCPUs (AMD EPYC).", "r²SCAN+rVV10 potentials and edges of a bulk crystal in our DFT code, 2 runs (2 to 9 atoms): 5 s each on 16 vCPUs (AMD EPYC).", "HSE06 band edges of a bulk crystal in our DFT code, 2 runs (2 to 9 atoms): 5 to 9 s each on 16 vCPUs (AMD EPYC).", "r²SCAN+rVV10 relaxation of a slab in our DFT code, 3 runs (56 to 218 atoms): 45 to 1,387 s each on 16 vCPUs (Intel Xeon).", "r²SCAN+rVV10 single point of a slab in our DFT code, 3 runs (56 to 218 atoms): 56 to 370 s each on 16 vCPUs (Intel Xeon)."]}